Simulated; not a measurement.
{"reaction": "Al(CH3)3 + B(OH)(OSiH3)2 → Al(OB(OSiH3)2)(CH3)2 + CH4", "site": "B(OH)(OSiH3)2 stands for boron's hydroxyl. The surface is silica.", "what": "Exchange. It breaks Al–C and H–O, and makes Al–O and H–C.", "about": "In area-selective deposition, unwanted growth often starts at a few sites or flaws of the surface that should stay bare. This is one first reaction at such a site, of a precursor, a fragment of one, an inhibitor, a co-reactant or a by-product. The second reactant is a small molecule that stands for one site of a surface, and its other groups only cap the bonds that would go on into the solid. It's free in the gas, so it lacks the solid's stiffness, crowding and neighbouring sites, and a cap that bends round and binds can set a value or a trend. Each molecule is taken as a monomer, though some dimerise, as many of Al's do. The entropies and rates are those of two free molecules, so they don't give a chance of sticking to a surface. The reaction was listed by rule, so the same pair may react faster in another way, and its molecules may never have been made. A complex may be held by a cap, and needn't be the lowest. Formulas show which atoms were joined at the start, and no multiple bonds.", "method": {"program": "PySCF 2.15.1, in Gaussian basis sets with density fitting. Elements beyond Kr have scalar-relativistic core potentials, and lighter ones no relativity.", "search": "The learned potential OrbMol-v2 searched each molecule's shapes, conformers and spins. It sought the path from random guesses with the bonds half made, and by drawing the free molecules together, and followed each saddle down on both sides. Isomers of one complex are taken to interconvert freely.", "structures": "The lowest few forms of each molecule and the lowest path's saddles were relaxed in ωB97X-D3(BJ), in def2-TZVP with def2-SVP on C and H. So were that path's intermediates, and the reactants' complex and the deepest one where the potential binds them by over 34 kJ/mol, in one whole spin. That functional also gave the harmonic vibrations (by finite differences), the dipoles, the Mayer bond orders and the Hirshfeld charges, whose free atoms are spherical, spin-restricted Hartree–Fock ones.", "energies": "Single points on those structures in def2-TZVPD, with no counterpoise correction. ωB97M-V is the main method, and each molecule has the spin that is lowest in it. Open shells are unrestricted, and so is a singlet saddle, pair's complex or molecule with a partly filled d shell, where ωB97X-D3(BJ) finds that lower. Those states were tested for stability only in that functional, from which the others start. The d⁰ molecules of Cr, Ru and Os were tested too, unless a doubt says otherwise, but are taken as open shells only where all four functionals prefer that by 8 kJ/mol or more, since exact exchange favours it. Other singlet molecules are restricted and untested. r²SCAN has no exact exchange, and usually puts barriers too low. Spin–orbit coupling is left out, but for the levels of free O, OH and halogen atoms, which are from separate first-order PBE0 runs in our DFT code.", "CCSD(T)": "On restricted Hartree–Fock orbitals with a frozen core, in def2-TZVPP, plus MP2's change on going to def2-QZVPP. It isn't extrapolated to a complete basis. Transition metals' outer s and p shells, and the d shells of Ga to Br and In to I, are correlated in these valence bases with no counterpoise correction, which overbinds their saddles and complexes (by up to 26 kJ/mol, or 39%, in a few tests in MP2).", "thermal_terms": "Ideal gases at 1 bar, of rigid rotors with unscaled harmonic vibrations, each in one conformer. The entropy of modes under about 100 cm⁻¹ is damped by Grimme's formula. All the methods share these terms.", "rates": "Transition-state theory from the free reactants over each saddle, with Eckart's tunnelling. That is in series with their meeting, as hard spheres 5 Å across, and with the products' parting, by detailed balance with such a meeting (or for a single product, with its falling apart at kT/h). They're forward rates, in the limit of high pressure, with any complex in a steady state. An error of 10 kJ/mol changes one eightfold at 300 °C. The shared entropies' error can be tenfold too, and isn't in the spread."}, "known_errors": ["Against measurements on small molecules, ωB97M-V missed three of our five marks. Its reaction enthalpies are off by 7 kJ/mol on average (8%) in 27 cases with no transition metal, which passed, and by 20 (24%) in 14 with one, which missed. Its 16 rates of abstraction are off threefold on average, which passed. Its 12 other rates are off twentyfold, and their changes between like cases by 106%, which missed. The worst are its only two of transition metals: Ti(NMe2)4 with NH3 is ten million times too slow, for no known reason, and Fe(CO)4 with H2, which changes spin, 20,000 times too fast. Its 20 activation energies are off by 7 kJ/mol (42%), which missed. In that order CCSD(T), which lacks that Ti case, is off by 6%, 16%, elevenfold, eightfold and 21%. Four more cases have no calculated rate. Nearly all the rates are of silanes and germanes, and none is of Mo, W, Ru, Rh or Ir, nor of an exchange between centres, a silylation, an addition to an oxo or a transfer of O.", "In 47 random cases with a rate, most of them small, a separate search from other random starts gave one over ten times higher in 1 (2%), by 300,000 times, and over ten times lower in 2.", "DFT refines only the potential's lowest saddle for a stage, unless that fails. ", "No site's model was checked against a measurement on a surface. So a small difference between two sites may be chance."], "molecules": {"Al(CH3)3": {"spin": "singlet", "reacting_bonds": ["Al–C 1.96 Å, order 1.05"], "dipole_D": 0.01, "symmetry_number": 6}, "B(OH)(OSiH3)2": {"spin": "singlet", "reacting_bonds": ["H–O 0.96 Å, order 0.91"], "dipole_D": 0.68, "symmetry_number": 1}, "Al(OB(OSiH3)2)(CH3)2": {"search": "This form is from a further search, which drew its ligands' loose donor atoms to the metal. It's 14 kJ/mol under the first search's in ωB97M-V, from which the path was sought.", "spin": "singlet", "reacting_bonds": ["Al–O 1.82 Å, order 0.82"], "charges_e": ["Al +0.56"], "dipole_D": 2.26, "symmetry_number": 1}, "CH4": {"spin": "singlet", "reacting_bonds": ["H–C 1.10 Å, order 1.00"], "dipole_D": 0.0, "symmetry_number": 12}}, "reaction_enthalpy_at_298_K_kJ_mol": {"ωB97M-V": -175.1, "PW6B95-D3(BJ)": -180.5, "PBE0-D3(BJ)": -170.0, "r²SCAN-D4": -179.5, "CCSD(T)": -179.2, "range": "10.5 kJ/mol, 6% of their mean size", "signs": "agree"}, "of_which_zero_point_kJ_mol": 0.9, "reaction_entropy_at_298_K_J_mol_K": -46.4, "ωB97M-V_reaction_free_energy_at_1_bar_kJ_mol": {"100 °C": -157.5, "200 °C": -152.4, "300 °C": -147.2, "400 °C": -141.9}, "paths": [{"whole_spin": "singlet", "tries": 224, "path": "The lowest found. A lower one may exist.", "stages": [{"saddle_between": "the reactants' complex and the products' complex, by descents on the potential, whose saddle is like this one", "imaginary_mode_cm-1": "1214i", "enthalpy_over_the_free_reactants_at_298_K_kJ_mol": {"ωB97M-V": -13.1, "PW6B95-D3(BJ)": -13.5, "PBE0-D3(BJ)": -21.5, "r²SCAN-D4": -29.6, "range": "16.5 kJ/mol, 85% of their mean size", "signs": "agree"}, "of_which_zero_point_kJ_mol": -4.3, "entropy_at_298_K_J_mol_K": -174.6, "parting": ["Al–C 2.11 Å, order 0.72", "H–O 1.16 Å, order 0.45"], "forming": ["Al–O 1.92 Å, order 0.54", "H–C 1.52 Å, order 0.38"], "other_bonds_between_the_two": ["Al–H 1.82 Å, order 0.16"], "charge_on_the_first_reactants_atoms_e": -0.01, "structure_Å": "Al 0.00 0.00 0.00; C 1.11 1.60 0.15; H 1.29 2.07 -0.84; H 0.66 2.37 0.80; H 2.10 1.37 0.57; C 0.61 -1.22 -1.61; H 0.23 -2.25 -1.59; H 1.61 -1.24 -1.13; H 0.83 -0.94 -2.65; C -0.59 -1.09 1.51; H 0.25 -1.64 1.95; H -1.03 -0.47 2.31; H -1.35 -1.83 1.20; O -1.41 0.39 -1.25; H -0.61 -0.33 -1.69; B -1.69 1.58 -1.89; O -1.31 1.75 -3.19; Si -1.54 3.10 -4.13; H -0.94 2.80 -5.45; H -2.98 3.38 -4.28; H -0.85 4.27 -3.52; O -2.36 2.57 -1.23; Si -2.98 2.55 0.31; H -2.00 1.96 1.25; H -3.26 3.96 0.68; H -4.23 1.76 0.33"}], "lowest_complexes_found": [{"what": "the reactants' complex", "enthalpy_over_the_free_reactants_at_298_K_kJ_mol": {"ωB97M-V": -64.7, "PW6B95-D3(BJ)": -63.5, "PBE0-D3(BJ)": -64.1, "r²SCAN-D4": -65.6, "range": "2.1 kJ/mol, 3% of their mean size", "signs": "agree"}, "entropy_at_298_K_J_mol_K": -184.5, "parting": ["Al–C 1.99 Å, order 1.00", "H–O 0.97 Å, order 0.85"], "forming": ["Al–O 3.38 Å, order 0.00", "H–C 2.04 Å, order 0.10"], "other_bonds_between_the_two": ["Al–O 2.04 Å, order 0.37"], "charge_on_the_first_reactants_atoms_e": -0.19}]}], "rates": {"°C": [100, 200, 300, 400], "log10_rate_constant_cm3_per_molecule_and_s": {"ωB97M-V": [-13.8, -14.1, -14.2, -14.3], "PW6B95-D3(BJ)": [-13.7, -14.0, -14.2, -14.3], "PBE0-D3(BJ)": [-12.6, -13.1, -13.5, -13.7], "r²SCAN-D4": [-11.5, -12.2, -12.7, -13.0], "range": [2.3, 1.9, 1.5, 1.3]}, "ωB97M-V_log10_chance_per_collision": [-4.3, -4.6, -4.8, -5.0], "ωB97M-V_limited_at_300_°C_by": "a saddle", "ωB97M-V_tunnelling_factor_at_the_highest_saddle": [1.0, 1.0, 1.0, 1.0]}, "doubts": ["Some of these results are doubtful; see the notes after them."], "notes_on_the_results": {"doubts": ["In the product the new group has bent back and binds the metal again (Al–O 2.02 Å, order 0.40), which lowers its enthalpy and entropy. A surface may not allow that, unless it's by a neighbouring group of the site itself.", "Its highest saddle lies below the free reactants in electronic energy, where transition-state theory overstates the rate. No barrier was sought on the way into the complex before it."]}, "run_times": ["search over shapes, conformers and spins, with the learned potential OrbMol-v2, 4 runs (5 to 21 atoms): 9 to 137 s each on 4 vCPUs (AMD EPYC, Intel Xeon).", "ωB97X-D3(BJ) relaxations and vibrations, and single points in four functionals, in PySCF, 2 runs (5 to 13 atoms): 15 to 320 s each on 4 vCPUs (AMD EPYC).", "ωB97X-D3(BJ) relaxations and vibrations, and single points in four functionals, in PySCF (13 atoms): 347 s on 8 vCPUs (AMD EPYC).", "ωB97X-D3(BJ) relaxations and vibrations, and single points in four functionals, in PySCF, 2 runs (21 atoms): 1,106 to 1,442 s each on 16 vCPUs (AMD EPYC).", "search for a reaction's path, with the learned potential OrbMol-v2, 2 runs (26 atoms): 856 to 1,002 s each on 16 vCPUs (AMD EPYC).", "ωB97X-D3(BJ) saddle search and vibrations, and single points in four functionals, in PySCF (26 atoms): 1,857 s on 16 vCPUs (AMD EPYC).", "ωB97X-D3(BJ) relaxation of a complex, its vibrations, and single points in four functionals, in PySCF (26 atoms): 1,979 s on 16 vCPUs (AMD EPYC).", "CCSD(T) in a triple-zeta basis, and MP2 in that and a quadruple-zeta one, in PySCF (13 atoms): 398 s on 8 vCPUs (AMD EPYC).", "CCSD(T) in a triple-zeta basis, and MP2 in that and a quadruple-zeta one, in PySCF (13 atoms): 1,434 s on 16 vCPUs (AMD EPYC).", "search for forms with a further donor on the metal, with the learned potential OrbMol-v2 (21 atoms): 47 s on 8 vCPUs (AMD EPYC).", "CCSD(T) in a triple-zeta basis, and MP2 in that and a quadruple-zeta one, in PySCF (21 atoms): 5,880 s on 32 vCPUs (AMD EPYC).", "CCSD(T) in a triple-zeta basis, and MP2 in that and a quadruple-zeta one, in PySCF (5 atoms): 7 s on 4 vCPUs (AMD EPYC)."]}